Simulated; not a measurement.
{"film": "amorphous In–Ga–Zn oxide (In:Ga:Zn = 4:1:1)", "defect": "one added Cl", "series": "Added Cl atoms in amorphous In–Ga–Zn oxide (In:Ga:Zn = 4:1:1), from site to site", "method": "Plane-wave PAW DFT in our DFT code, at the one k-point (¼, ¼, ¼) and at the film's own fixed lattice. r²SCAN found the structures, with the middle of a smooth cutoff at 330 eV in the searches and then at 540 eV. HSE06, DD-PBE0 and HISS are single points at those structures, at 510 eV. DD-PBE0 has 1/ε∞ = 0.257 of exact exchange, by the film's calculated ε∞, and HISS is a double range-separated hybrid. An even number of electrons was relaxed without spin, and then tested for a lower magnetic state in r²SCAN, but not in the hybrids. \"HSE06, relaxed\" is no single point, but has each structure converged again in HSE06. At each charge DFT relaxed starting structures about the site. Where a first round of those gave a form of the wanted sort, with an even number of electrons, a learned potential proposed more. The lowest form of that sort was taken, which needn't be the lowest in the cell. Where hops were searched, it then settled, step by step, into any lower minimum that it reaches with its charge kept, either over less than 0.2 eV or, if that minimum is no hop away, by a way no higher than its lowest hop. The film wasn't annealed about it. Only the ion Cl⁻ was searched, between the film's atoms or in the place of an O that it pushes out. The first starts lay within about 3.5 Å of the chosen O, and were followed wherever they relaxed to. A hop moves the defect by over 1.5 Å, or changes which anions are bonded to each other. It keeps its charge all the way, and in r²SCAN has a barrier back of at least 0.15 eV. Ways on which the charge leaves for a band weren't aimed at, and don't count. A move of under 2.5 Å counts only if the ion both loses a metal and gains one. Changing places with an O was hardly searched. A hop may only cross the void that it's in, and leaving that can take several times as much, so the lowest doesn't show how mobile it is. A hop's barrier is r²SCAN's highest saddle over the start, with no zero-point energy or correction for images. Where it has several, those within 0.1 eV of that one were tested too, and some lower ones, as where its prefactor is large. Its rate adds the waiting time over any of them that lengthens the wait by a quarter or more in some method. An untested one may still be the slowest. A rate is along that one way, and counts no time in any minimum but the start. A hop's end may fall further. A single hop may be undone, so these aren't the activation energies of diffusion. Climbing-image nudged elastic bands (NEBs) ran towards the likeliest neighbouring minima. A saddle was sought at each hump, and any that converged was relaxed down both sides, until saddles, or NEBs with no hump, joined the two ends, or a few rounds had run. The lowest hops found are given, with each sort of end in turn. Rates are from harmonic transition-state theory with quantum modes and no thermal expansion, times Skodje and Truhlar's tunnelling factor for a parabolic barrier. A prefactor is one saddle's rate divided by exp(−barrier/kT), so it includes the zero-point energy, which the barrier leaves out. Every method's rate has r²SCAN's prefactor, in which any other mode within 15 cm⁻¹ of zero counts as 15. The modes are the whole cell's, at the lower cutoff. Structures and charges are r²SCAN's. A way that was still unjoined after a few rounds of NEBs was dropped, unless those put it under every joined hop, in which case more were run. In, Ga and Zn count as bonded to O, F or N within 2.65, 2.35 and 2.5 Å, and to Cl within 0.35 more. Two anions are bonded within 2.1 Å, or 2.3 with Cl. A metal's count of O leaves out an added O₂. Its bond to O is broken or made if it passes that length by 0.15 Å on both sides.", "film's_making": "The film is modelled by 7 cubic, periodic and stoichiometric cells of 174 atoms, with no surface and no hydrogen of their own. A learned potential cooled each from a melt, at 10 K/ps from 1,900 to 700 K, at no pressure. 1 more of this film's cells was dropped for beginning to crystallise. r²SCAN relaxed the cells to zero pressure, though a cube keeps a shear stress of about 1 GPa, and aged them: it put a vacancy (neutral, and +2) or a proton at each O, or a hydride beside each metal atom, relaxed, undid that and relaxed again, and kept any form that was over 0.04 eV lower with no O–O or metal–metal bond. A wider search can still find lower ones. A sputtered or ALD film isn't made so, and its structure may differ.", "known_errors": "At 14 sites of seven such defects in two compositions, r²SCAN's search was repeated with about twice the starts and paths. Two, of F and Cl in an O's place, found lower starts and hadn't ended. Of the others' 14 lowest barriers, eight stayed within 0.05 eV, and six fell, by 3 to 23%, so a lower hop is often missed. Converged again in cells four times as large, in r²SCAN at the lower cutoff, 13 barriers moved by 0.06 eV (root mean square; 4% of their mean), and one of them by about 20%. Another, which moves 26 atoms, didn't converge there. At the same structures, 94 r²SCAN barriers, none of them O₂'s, differed in VASP by 0.05 eV (root mean square; 4% of their mean), and the oxide ion's by 9%. Against the RPA at the same structures, 131 barriers of F, Cl, N₂ and the oxide ion differed by 8% in r²SCAN, 4% in HSE06, 5% in DD-PBE0 and 14% in HISS (root mean squares, over their mean of 1.3 eV). These defects' prefactors weren't tested, and nor was the harmonic approximation.", "lab_check": "We know of no measured barrier or rate that is surely this defect's, so these values are unchecked.", "cell": {"atoms": "In48 Ga12 Zn12 O102", "side_Å": 13.05, "film's_density_g/cm³": 6.37}, "site": "cell 4, site 133, an O that was chosen at random, apart from its cell's others", "charges": [{"charge": "−1", "start": {"it_is": "a chloride ion", "its_anions": [{"atom": "Cl", "its_metals_(and_how_many_O_each_has)": "In at 2.62 Å (5 O), In at 2.69 Å (5 O), In at 2.88 Å (5 O), In at 2.98 Å (5 O)", "Bader_charge_e": -0.71}]}, "search": "67 relaxations at neighbouring places, 88 NEBs and 62 saddles, some of which may be the same", "hops": [{"hop": "Cl moves to another place", "its_move_Å": 2.0, "its_metals": {"kept": "In", "lost": "In3", "gained": "In"}, "saddles_on_the_way": 3, "at_the_highest": "a rearrangement on the way", "film's_change": {"furthest_move": "O by 2.87 Å", "move_over_0.5_Å": "13 O, 1 Cl, 3 In, 2 Zn and 1 Ga", "bonds_broken": "10 In–O, 4 Ga–O and 3 Zn–O", "bonds_made": "9 In–O, 1 Ga–O and 3 Zn–O"}, "saddle": {"its_unstable_mode_moves_most": "O", "its_anions": [{"atom": "Cl", "its_metals_(and_how_many_O_each_has)": "In at 2.53 Å (4 O), In at 2.77 Å (5 O), In at 2.85 Å (5 O)", "Bader_charge_e": -0.67}], "moving_O's_metals": "In at 2.05 Å (5 O), In at 2.08 Å (5 O)", "atoms_within_3.5_Å_of_the_moving_O_xyz": "O 0.00 0.00 0.00; In 0.95 1.26 1.31; In -1.71 0.06 -1.17; In 2.22 -1.51 0.27; O -0.29 1.51 -2.23; Zn -1.67 -0.24 2.15; Ga 1.22 0.44 -2.46; Cl -0.04 -2.75 -0.75; O 2.77 0.60 0.44; O -2.82 0.37 0.78; O 1.35 -1.72 2.14; O 2.34 -0.94 -1.92; O -0.54 1.46 2.79; O 1.23 3.22 0.23; O -2.72 -1.75 -1.28", "imaginary_wavenumber_cm⁻¹": 125}, "end": {"it_is": "a chloride ion", "its_anions": [{"atom": "Cl", "its_metals_(and_how_many_O_each_has)": "In at 2.46 Å (5 O), In at 2.62 Å (5 O)", "Bader_charge_e": -0.66}]}, "end_over_the_start_eV": {"r²SCAN": 0.4, "HSE06": 0.54, "DD-PBE0": 0.54, "HISS": 0.67, "HSE06, relaxed": 0.56}, "barrier_eV": {"r²SCAN": 1.07, "HSE06": 1.13, "DD-PBE0": 1.13, "HISS": 1.17, "HSE06, relaxed": 1.15}, "barrier's_range_across_methods": {"eV": 0.1, "percent_of_their_mean": 9}, "repeats": [{"method": "r²SCAN in VASP 6.6.1, with its usual PAW potentials (In_d, Ga_d, Zn, O and Cl), at 600 eV and at the same k-point and structures. Where a filled level lies within 0.5 eV of the conduction edge, the lower of a singlet and a triplet is taken. A charged cell's PBEsol start warns of BRMIX, as it begins from neutral atoms.", "barrier_eV": 1.08}], "zero-point_change_eV": -0.02, "rates": {"100 °C": {"prefactor_THz": 6.4, "log10_of_the_rate_per_second": {"r²SCAN": -1.7, "HSE06": -2.5, "DD-PBE0": -2.5, "HISS": -3.0, "HSE06, relaxed": -2.7}, "range_in_decades": 1.3}, "250 °C": {"prefactor_THz": 6.1, "log10_of_the_rate_per_second": {"r²SCAN": 2.5, "HSE06": 1.9, "DD-PBE0": 1.9, "HISS": 1.5, "HSE06, relaxed": 1.7}, "range_in_decades": 0.9}, "400 °C": {"prefactor_THz": 6.0, "log10_of_the_rate_per_second": {"r²SCAN": 4.7, "HSE06": 4.3, "DD-PBE0": 4.3, "HISS": 4.0, "HSE06, relaxed": 4.2}, "range_in_decades": 0.7}}, "notes": ["Much of the cell rearranges on the way, so its barrier and prefactor may depend strongly on the cell's size."]}, {"hop": "Cl moves to another place", "its_move_Å": 2.97, "its_metals": {"kept": "In", "lost": "In3", "gained": "In2Zn"}, "saddles_on_the_way": 3, "film's_change": {"furthest_move": "O by 4.48 Å", "move_over_0.5_Å": "14 O, 1 Cl, 3 Zn and 3 In", "bonds_broken": "13 In–O, 3 Ga–O and 3 Zn–O", "bonds_made": "10 In–O, 3 Ga–O and 3 Zn–O"}, "saddle": {"its_unstable_mode_moves_most": "O", "its_anions": [{"atom": "Cl", "its_metals_(and_how_many_O_each_has)": "Zn at 2.54 Å (4 O), In at 2.72 Å (5 O), In at 2.86 Å (5 O), In at 2.90 Å (5 O)", "Bader_charge_e": -0.7}], "moving_O's_metals": "In at 2.13 Å (5 O), In at 2.18 Å (6 O), In at 2.47 Å (5 O)", "atoms_within_3.5_Å_of_the_moving_O_xyz": "O 0.00 0.00 0.00; In 1.81 -0.84 0.75; In 0.86 0.94 -1.77; In -2.37 -0.16 0.70; Ga -0.79 2.39 0.36; O -2.10 1.41 -0.59; O 2.54 1.02 -0.32; O 0.62 -0.93 2.56; O -1.51 1.27 2.05; In 0.55 1.16 2.80; O 0.43 2.87 -1.04; O 1.15 -1.03 -2.69; Cl 0.09 -3.09 0.35; O 0.75 2.77 1.55; Zn -1.08 -2.20 2.43", "imaginary_wavenumber_cm⁻¹": 50}, "end": {"it_is": "a chloride ion", "its_anions": [{"atom": "Cl", "its_metals_(and_how_many_O_each_has)": "Zn at 2.42 Å (4 O), In at 2.59 Å (5 O), In at 2.83 Å (5 O), In at 2.97 Å (5 O)", "Bader_charge_e": -0.69}]}, "end_over_the_start_eV": {"r²SCAN": 1.14, "HSE06": 1.31, "DD-PBE0": 1.32, "HISS": 1.54, "HSE06, relaxed": 1.3}, "barrier_eV": {"r²SCAN": 1.31, "HSE06": 1.51, "DD-PBE0": 1.52, "HISS": 1.79, "HSE06, relaxed": 1.51}, "barrier's_range_across_methods": {"eV": 0.48, "percent_of_their_mean": 31}, "zero-point_change_eV": -0.07, "rates": {"100 °C": {"prefactor_THz": 68.0, "log10_of_the_rate_per_second": {"r²SCAN": -3.9, "HSE06": -6.5, "DD-PBE0": -6.8, "HISS": -10.4, "HSE06, relaxed": -6.6}, "range_in_decades": 6.5}, "250 °C": {"prefactor_THz": 53.0, "log10_of_the_rate_per_second": {"r²SCAN": 1.1, "HSE06": -0.8, "DD-PBE0": -1.0, "HISS": -3.5, "HSE06, relaxed": -0.8}, "range_in_decades": 4.6}, "400 °C": {"prefactor_THz": 48.0, "log10_of_the_rate_per_second": {"r²SCAN": 3.8, "HSE06": 2.4, "DD-PBE0": 2.3, "HISS": 0.3, "HSE06, relaxed": 2.4}, "range_in_decades": 3.6}}, "notes": ["Much of the cell rearranges on the way, so its barrier and prefactor may depend strongly on the cell's size."]}], "barriers_of_the_other_hops_that_were_found,_in_r²SCAN_at_the_lower_cutoff_eV": [1.84, 2.63, 3.04], "notes": ["While its hops were searched, it settled 0.33 eV under the first search's lowest form, in r²SCAN, and they start from there.", "r²SCAN's search also met a minimum 0.16 eV under the start, with the defect 3.9 Å away and 9 of the atoms moved by over 0.5 Å."]}], "note_on_the_runs": "A run of rough relaxations has up to four, with the time of all and the steps of the longest.", "run_times": ["rough r²SCAN relaxations of a search, in our DFT code, 19 runs (175 atoms): 139 to 1,388 s each on 4 vCPUs (AMD EPYC, AMD EPYC 9755, Intel Xeon).", "rough r²SCAN bands, with their saddles and descents, in our DFT code, 88 runs (175 atoms): 162 to 12,183 s each on 4 vCPUs (AMD EPYC, AMD EPYC 9755, Intel Xeon).", "r²SCAN saddle search and single point, in our DFT code, 2 runs (175 atoms): 390 to 407 s each on 8 vCPUs (Intel Xeon).", "single points in HSE06, DD-PBE0, HISS, with the search for lower states, in our DFT code, 4 runs (175 atoms): 40 to 50 s each on one H100.", "HSE06 saddle search and single point, in our DFT code, 2 runs (175 atoms): 33 to 55 s each on one H100.", "r²SCAN relaxation and single point, in our DFT code, 2 runs (175 atoms): 435 to 717 s each on 8 vCPUs (AMD EPYC 9755, Intel Xeon).", "HSE06 relaxation and single point, in our DFT code, 2 runs (175 atoms): 29 to 31 s each on one H100.", "the whole cell's rough r²SCAN force constants, by finite differences, in our DFT code, 4 runs (175 atoms): 213 to 261 s each on one H100.", "single points in r²SCAN, HSE06, DD-PBE0, HISS, with the search for lower states, in our DFT code, 2 runs (175 atoms): 42 to 43 s each on one H100."]}